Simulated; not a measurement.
{"material": "F-43m TbNiSb(100) on Pm-3m SrZrO₃(100)", "family": "junctions of semiconductors and insulators", "design": {"substrate": "SrZrO3 Pm-3m", "film": "TbNiSb", "fit": 1}, "method": "One abrupt interface between two stoichiometric slabs in vacuum, at 0 K, with the film strained to the substrate. Indices are on the axes of each space group's standard setting. Each crystal was relaxed beforehand in r²SCAN+rVV10 in VASP. The learned potential PET-MAD ranked its faces and endings, and with D3 chose the arrangement, and but for magnetic metals and some other magnets set the film's thinning and inner displacements and each slab's far face, which DFT holds as they are. r²SCAN+rVV10 in our DFT code (PAW, 480 eV, dipole correction) relaxed up to 6 Å on each side of the interface, and the same atoms of each slab alone, for up to three pairs of endings. The values are those of the pair with the highest work of separation less the cost of its two cuts, which is the potential's less what the bare slabs gain in DFT. Band edges are those of the unstrained bulk crystals in HSE06, plus any spin–orbit shift from r²SCAN in VASP, lined up by the atoms' potentials in each slab's middle, and followed to the interface along any field there.", "check_against_measurements": {"summary": "The valence offsets were compared with published measurements on 103 pairs, whatever face was measured, and the conduction offsets on 40, many of them derived from measured gaps. They were 0.91 and 0.93 eV off (root mean square). Half of the valence offsets were within 0.38 eV, but 19 missed by over 1 eV, and the worst by 3.9 eV. Sorted afterwards, those with a face that is said to be made neutral by a partly filled plane, or with a warning of a field, did no better than predicting no change, and those with a gap of over 6 eV were about 1.2 eV off. The work and the dipole are unchecked. About a fifth of the library was added after this comparison: most of its magnets, ordered alloys and semimetals, every crystal of over 24 atoms, and those with Pr, Nd or a noble gas.", "properties": {"valence offset": {"bar": "missed, with a mean error in a change of 0.92 eV, against a bar of 0.35 and 1.76 for predicting no change", "least_change_taken_as_resolved": "0.95 eV"}, "conduction offset": {"bar": "missed, with a mean error in a change of 0.70 eV, against a bar of 0.35 and 1.42 for predicting no change", "least_change_taken_as_resolved": "0.95 eV"}}}, "known_limit": "Where our DFT code holds a lanthanide's 4f shell in the core, it uses pslibrary's PAW files with an added f projector. That projector was set by agreement with VASP, so a repeat in VASP isn't wholly independent.", "warnings": ["The 4f electrons of Tb are held in the core, as for a trivalent atom, by pslibrary's PAW files with an added f projector that was set by agreement with VASP.", "Nothing tests how far the two crystals would react in time, or whether this interface could be grown. Other faces, endings or oxygen contents can give very different values."], "caution": "Some of these results are doubtful; see the notes after them.", "substrate": {"formula": "SrZrO3", "space_group": "Pm-3m", "lattice_lengths_A": [4.14, 4.14, 4.14], "face": "(100)", "cells_in_the_ending": 1, "outer_planes_before_relaxing": "ZrO₂, SrO at 2.1 Å", "on_the_relaxed_bare_face": "each element's outermost atom lies at a depth of 0.0 Å for O, 0.4 Å for Zr and 2.3 Å for Sr", "hse06_gap_eV": 4.85, "r2scan_rvv10_gap_without_spin_orbit_coupling_eV": 3.9, "spin_orbit_coupling_included": true, "bare_ionisation_energy_eV": 6.15, "bare_electron_affinity_eV": 1.3}, "film": {"formula": "TbNiSb", "space_group": "F-43m", "lattice_lengths_A": [6.316, 6.316, 6.316], "face": "(100)", "cells_in_the_ending": 2, "outer_planes_before_relaxing": "Ni, Tb₂Sb₂ at 1.6 Å", "on_the_relaxed_bare_face": "each element's outermost atom lies at a depth of 0.0 Å for Ni, 0.9 Å for Sb and 0.9 Å for Tb", "note": "The lattice lengths are the unstrained crystal's, and the bare levels the strained film's.", "hse06_gap_eV": 0.45, "r2scan_rvv10_gap_without_spin_orbit_coupling_eV": 0.43, "spin_orbit_coupling_included": true, "bare_ionisation_energy_eV": 4.04, "bare_electron_affinity_eV": 3.59}, "fit": "4 cells of TbNiSb(100) on 5 of SrZrO₃(100), with [01-1] along [012], in 85.7 Å² and 209 atoms; the film is strained by +3.6% and +3.6% in the plane and −1.4% along its normal", "values": {"valence_offset_eV": 3.56, "conduction_offset_eV": -0.84, "work_of_separation_J_per_m2": 1.57, "shortest_distance_across_A": 1.91, "interface_dipole_eV": 1.46, "alignment": "straddling (type I), with the lower conduction edge in TbNiSb and the higher valence edge in TbNiSb"}, "standard_errors": {}, "definitions": {"valence_offset_eV": "The film's valence edge less the substrate's.", "conduction_offset_eV": "The film's conduction edge less the substrate's.", "work_of_separation_J_per_m2": "The energy to part the interface into two relaxed slabs, with the film still strained.", "shortest_distance_across_A": "The shortest distance between an atom of the substrate and one of the film.", "interface_dipole_eV": "How far joining raises the film's levels against the substrate's, from where a common vacuum level puts them."}, "search": ["the learned potential PET-MAD, with D3's dispersion, relaxed 32 placings of 2 pairs of endings, and has a work of separation of 1.58 J/m² for this one", "SrZrO₃ ends, before relaxing and in one cell of its face, in ZrO₂, SrO at 2.1 Å", "TbNiSb(100) is made neutral by a partly filled outer plane, and ends, before relaxing and in 2 cells of its face, in Ni, Tb₂Sb₂ at 1.6 Å", "the potential has no spin, and was given Y in place of Tb"], "other_endings": [], "bonding": "shortest distance across 1.91 Å (Ni–O, the film's atom first); contacts within 1.17 times their covalent radii and 0.7 Å of both atoms' shortest: Ni–O 2.3 per nm² at 1.91–1.95 Å, Tb–O 4.7 per nm² at 2.33–2.37 Å, Sb–Zr 2.3 per nm² at 3.10 Å", "structure": {"cell_A": [[4.14, 8.28, 0.0], [-8.28, 4.14, 0.0], [0.0, 0.0, 56.0]], "symbols": "Sr O Zr O O Sr O Zr O O Sr O Zr O O Sr O Zr O O Sr O Zr O O Sr O Zr O O Sr O Zr O O Sr O Zr O O Sr O Zr O O Sr O Zr O O Sr O Zr O O Sr O Zr O O Sr O Zr O O Sr O Zr O O Sr O Zr O O Sr O Zr O O Sr O Zr O O Sr O Zr O O Sr O Zr O O Sr O Zr O O Sr O Zr O O Sr O Zr O O Sr O Zr O O Sr O Zr O O Sr O Zr O O Ni Tb Sb Tb Sb Ni Ni Tb Sb Tb Sb Ni Ni Tb Sb Tb Sb Ni Ni Tb Sb Tb Sb Ni Ni Tb Sb Tb Sb Ni Ni Tb Sb Tb Sb Ni Ni Tb Sb Tb Sb Ni Ni Tb Sb Tb Sb Ni Ni Tb Sb Tb Sb Ni Ni Tb Sb Tb Sb Ni Ni Tb Sb Tb Sb Ni Ni Tb Sb Tb Sb Ni Ni Tb Sb Tb Sb Ni Ni Tb Sb Tb Sb Ni", "substrate_atoms": 125, "positions_from_the_learned_potential_A": [[-4.13, 4.15, 7.78], [-2.09, 6.19, 7.47], [-2.07, 6.21, 9.5], [-4.14, 6.2, 9.56], [-2.07, 4.14, 9.56], [-4.14, 4.14, 11.69], [-2.07, 6.21, 11.63], [-2.07, 6.21, 13.69], [-4.14, 6.21, 13.69], [-2.07, 4.14, 13.69], [-4.14, 4.14, 15.76], [-2.07, 6.21, 15.76], [-2.07, 6.21, 17.83], [-4.14, 6.21, 17.83], [-2.07, 4.14, 17.83], [-4.14, 4.14, 19.9], [-2.07, 6.21, 19.9], [-2.06, 6.19, 21.93], [-4.14, 6.22, 21.91], [-1.89, 4.12, 21.76], [-4.24, 4.2, 23.92], [-2.21, 5.73, 23.96], [-2.04, 6.3, 25.85], [-4.16, 6.2, 25.73], [-2.01, 4.25, 26.58], [-4.13, 8.29, 7.78], [-2.09, 10.33, 7.47], [-2.07, 10.35, 9.5], [-4.14, 10.34, 9.56], [-2.07, 8.28, 9.56], [-4.14, 8.28, 11.69], [-2.07, 10.35, 11.63], [-2.07, 10.35, 13.69], [-4.14, 10.35, 13.69], [-2.07, 8.28, 13.69], [-4.14, 8.28, 15.76], [-2.07, 10.35, 15.76], [-2.07, 10.35, 17.83], [-4.14, 10.35, 17.83], [-2.07, 8.28, 17.83], [-4.14, 8.28, 19.9], [-2.07, 10.35, 19.9], [-2.06, 10.35, 21.94], [-4.13, 10.37, 21.87], [-2.14, 8.26, 22.05], [-4.08, 8.21, 23.89], [-1.92, 10.36, 24.01], [-2.07, 10.35, 26.03], [-4.09, 10.5, 26.52], [-2.08, 8.29, 25.51], [-8.27, 4.15, 7.78], [-6.23, 6.19, 7.47], [-6.21, 6.21, 9.5], [-0.0, 2.06, 9.56], [-6.21, 4.14, 9.56], [-4.14, 12.42, 11.69], [-6.21, 6.21, 11.63], [-6.21, 6.21, 13.69], [0.0, 2.07, 13.69], [-6.21, 4.14, 13.69], [0.0, 0.0, 15.76], [-6.21, 6.21, 15.76], [-6.21, 6.21, 17.83], [0.0, 2.07, 17.83], [-6.21, 4.14, 17.83], [0.0, 0.0, 19.9], [-6.21, 6.21, 19.9], [-6.23, 6.22, 21.92], [-0.02, 1.93, 22.13], [-6.13, 4.16, 22.02], [4.03, 8.2, 24.04], [-6.09, 6.68, 23.96], [-6.27, 6.13, 25.85], [-0.06, 2.12, 25.48], [-6.28, 4.14, 25.53], [0.01, 4.15, 7.78], [2.05, 6.19, 7.47], [2.07, 6.21, 9.5], [-0.0, 6.2, 9.56], [2.07, 4.14, 9.56], [-0.0, 4.14, 11.69], [2.07, 6.21, 11.63], [2.07, 6.21, 13.69], [0.0, 6.21, 13.69], [2.07, 4.14, 13.69], [0.0, 4.14, 15.76], [2.07, 6.21, 15.76], [2.07, 6.21, 17.83], [0.0, 6.21, 17.83], [2.07, 4.14, 17.83], [0.0, 4.14, 19.9], [2.07, 6.21, 19.9], [2.08, 6.2, 21.97], [0.02, 6.33, 22.13], [1.89, 4.16, 21.76], [-0.01, 4.15, 23.86], [2.45, 5.87, 24.09], [1.97, 6.08, 26.08], [0.02, 6.17, 25.49], [1.98, 4.03, 26.58], [0.01, 8.29, 7.78], [-2.09, 2.05, 7.47], [-2.07, 2.07, 9.5], [-0.0, 10.34, 9.56], [2.07, 8.28, 9.56], [-0.0, 8.28, 11.69], [-2.07, 2.07, 11.63], [-2.07, 2.07, 13.69], [0.0, 10.35, 13.69], [2.07, 8.28, 13.69], [0.0, 8.28, 15.76], [-2.07, 2.07, 15.76], [-2.07, 2.07, 17.83], [0.0, 10.35, 17.83], [2.07, 8.28, 17.83], [0.0, 8.28, 19.9], [-2.07, 2.07, 19.9], [-2.09, 2.08, 21.96], [0.0, 10.29, 21.79], [2.08, 8.27, 22.2], [0.05, 8.39, 24.02], [-2.49, 2.39, 24.08], [-2.0, 2.2, 26.08], [-0.06, 10.2, 26.55], [2.06, 8.28, 25.7], [-7.24, 5.18, 48.53], [0.05, 9.41, 47.5], [-1.02, 2.07, 47.58], [-4.18, 11.3, 47.51], [1.03, 6.22, 47.58], [-2.07, 10.35, 45.97], [2.07, 8.28, 45.97], [-5.18, 4.14, 44.44], [-4.14, 11.37, 44.43], [-1.03, 2.06, 44.44], [0.01, 9.32, 44.43], [-7.25, 5.17, 42.89], [-5.18, 9.31, 42.89], [-0.0, 9.31, 41.33], [-1.04, 2.07, 41.33], [-4.14, 11.38, 41.33], [-5.18, 4.14, 41.33], [-2.07, 10.35, 39.78], [2.07, 8.28, 39.78], [1.03, 6.21, 38.22], [-4.14, 11.38, 38.22], [-1.04, 2.07, 38.22], [-0.0, 9.31, 38.22], [-7.25, 5.17, 36.66], [-5.18, 9.31, 36.66], [-0.0, 9.31, 35.1], [-1.04, 2.07, 35.1], [-4.14, 11.38, 35.1], [1.03, 6.21, 35.1], [-2.07, 10.35, 33.55], [2.07, 8.28, 33.55], [1.05, 6.21, 32.04], [-4.11, 11.4, 31.96], [-3.11, 8.28, 32.0], [-0.04, 9.3, 31.97], [-7.25, 5.18, 30.47], [-5.15, 9.37, 30.47], [-0.08, 9.47, 28.74], [-1.02, 1.9, 29.0], [-4.08, 11.23, 28.72], [1.01, 6.39, 29.0], [2.07, 8.29, 27.61], [-1.03, 7.25, 48.53], [-6.16, 7.34, 47.5], [-3.09, 8.28, 47.58], [-2.11, 5.09, 47.51], [-5.18, 4.15, 47.58], [0.0, 4.14, 45.97], [-4.14, 6.21, 45.97], [1.03, 6.21, 44.44], [-2.07, 5.16, 44.43], [-3.1, 8.27, 44.44], [-6.2, 7.25, 44.43], [-1.04, 7.24, 42.89], [-3.11, 3.1, 42.89], [-6.21, 7.24, 41.33], [-3.11, 8.28, 41.33], [-2.07, 5.17, 41.33], [1.03, 6.21, 41.33], [-0.0, 4.14, 39.78], [-4.14, 6.21, 39.78], [-5.18, 4.14, 38.22], [-2.07, 5.17, 38.22], [-3.11, 8.28, 38.22], [-6.21, 7.24, 38.22], [-1.04, 7.24, 36.66], [-3.11, 3.1, 36.66], [-6.21, 7.24, 35.1], [-3.11, 8.28, 35.1], [-2.07, 5.17, 35.1], [-5.18, 4.14, 35.1], [-0.0, 4.14, 33.55], [-4.14, 6.21, 33.55], [-5.18, 4.14, 32.0], [-2.06, 5.18, 31.97], [-1.06, 2.06, 32.04], [-6.23, 7.24, 31.97], [-1.04, 7.23, 30.47], [-3.13, 3.05, 30.48], [-6.25, 7.56, 28.8], [-2.97, 8.11, 28.89], [-2.05, 4.86, 28.8], [-5.32, 4.31, 28.9], [-4.15, 6.21, 27.67]], "relaxed_positions_A": [[-4.13, 4.15, 7.78], [-2.09, 6.19, 7.47], [-2.07, 6.21, 9.5], [-4.14, 6.2, 9.56], [-2.07, 4.14, 9.56], [-4.14, 4.14, 11.69], [-2.07, 6.21, 11.63], [-2.07, 6.21, 13.69], [-4.14, 6.21, 13.69], [-2.07, 4.14, 13.69], [-4.14, 4.14, 15.76], [-2.07, 6.21, 15.76], [-2.07, 6.21, 17.83], [-4.14, 6.21, 17.83], [-2.07, 4.14, 17.83], [-4.14, 4.14, 19.9], [-2.07, 6.21, 19.9], [-2.05, 6.19, 21.94], [-4.14, 6.22, 21.9], [-1.86, 4.12, 21.74], [-4.25, 4.2, 23.96], [-2.2, 5.71, 23.94], [-2.03, 6.28, 25.83], [-4.16, 6.2, 25.71], [-2.04, 4.27, 26.57], [-4.13, 8.29, 7.78], [-2.09, 10.33, 7.47], [-2.07, 10.35, 9.5], [-4.14, 10.34, 9.56], [-2.07, 8.28, 9.56], [-4.14, 8.28, 11.69], [-2.07, 10.35, 11.63], [-2.07, 10.35, 13.69], [-4.14, 10.35, 13.69], [-2.07, 8.28, 13.69], [-4.14, 8.28, 15.76], [-2.07, 10.35, 15.76], [-2.07, 10.35, 17.83], [-4.14, 10.35, 17.83], [-2.07, 8.28, 17.83], [-4.14, 8.28, 19.9], [-2.07, 10.35, 19.9], [-2.06, 10.35, 21.96], [-4.13, 10.39, 21.85], [-2.16, 8.26, 22.03], [-4.07, 8.2, 23.93], [-1.94, 10.36, 24.02], [-2.07, 10.34, 26.07], [-4.11, 10.5, 26.49], [-2.08, 8.28, 25.53], [-8.27, 4.15, 7.78], [-6.23, 6.19, 7.47], [-6.21, 6.21, 9.5], [-0.0, 2.06, 9.56], [-6.21, 4.14, 9.56], [-4.14, 12.42, 11.69], [-6.21, 6.21, 11.63], [-6.21, 6.21, 13.69], [0.0, 2.07, 13.69], [-6.21, 4.14, 13.69], [0.0, 0.0, 15.76], [-6.21, 6.21, 15.76], [-6.21, 6.21, 17.83], [0.0, 2.07, 17.83], [-6.21, 4.14, 17.83], [0.0, 0.0, 19.9], [-6.21, 6.21, 19.9], [-6.24, 6.22, 21.93], [-0.02, 1.91, 22.11], [-6.12, 4.16, 22.02], [4.03, 8.17, 24.09], [-6.1, 6.7, 23.94], [-6.28, 6.14, 25.84], [-0.06, 2.1, 25.48], [-6.27, 4.14, 25.55], [0.01, 4.15, 7.78], [2.05, 6.19, 7.47], [2.07, 6.21, 9.5], [-0.0, 6.2, 9.56], [2.07, 4.14, 9.56], [0.0, 4.14, 11.69], [2.07, 6.21, 11.63], [2.07, 6.21, 13.69], [0.0, 6.21, 13.69], [2.07, 4.14, 13.69], [0.0, 4.14, 15.76], [2.07, 6.21, 15.76], [2.07, 6.21, 17.83], [0.0, 6.21, 17.83], [2.07, 4.14, 17.83], [0.0, 4.14, 19.9], [2.07, 6.21, 19.9], [2.08, 6.2, 21.98], [0.01, 6.36, 22.11], [1.86, 4.16, 21.74], [-0.0, 4.15, 23.85], [2.44, 5.85, 24.08], [1.97, 6.07, 26.08], [0.03, 6.19, 25.49], [2.01, 4.01, 26.58], [0.01, 8.29, 7.78], [-2.09, 2.05, 7.47], [-2.07, 2.07, 9.5], [-0.0, 10.34, 9.56], [2.07, 8.28, 9.56], [0.0, 8.28, 11.69], [-2.07, 2.07, 11.63], [-2.07, 2.07, 13.69], [0.0, 10.35, 13.69], [2.07, 8.28, 13.69], [0.0, 8.28, 15.76], [-2.07, 2.07, 15.76], [-2.07, 2.07, 17.83], [0.0, 10.35, 17.83], [2.07, 8.28, 17.83], [0.0, 8.28, 19.9], [-2.07, 2.07, 19.9], [-2.09, 2.08, 21.98], [-0.0, 10.28, 21.77], [2.07, 8.28, 22.21], [0.07, 8.42, 24.08], [-2.48, 2.41, 24.07], [-2.0, 2.22, 26.08], [-0.04, 10.18, 26.52], [2.06, 8.28, 25.72], [-7.25, 5.18, 48.55], [0.05, 9.42, 47.52], [-1.03, 2.08, 47.6], [-4.18, 11.31, 47.53], [1.03, 6.23, 47.6], [-2.07, 10.36, 45.99], [2.07, 8.29, 45.99], [-5.19, 4.15, 44.46], [-4.15, 11.38, 44.45], [-1.03, 2.07, 44.46], [0.0, 9.33, 44.45], [-7.25, 5.18, 42.91], [-5.18, 9.32, 42.91], [-0.0, 9.32, 41.35], [-1.04, 2.08, 41.35], [-4.14, 11.39, 41.35], [-5.18, 4.15, 41.35], [-2.07, 10.36, 39.8], [2.07, 8.29, 39.8], [1.03, 6.22, 38.24], [-4.14, 11.39, 38.24], [-1.04, 2.08, 38.24], [-0.0, 9.32, 38.24], [-7.25, 5.18, 36.68], [-5.18, 9.32, 36.68], [-0.0, 9.32, 35.12], [-1.04, 2.08, 35.12], [-4.14, 11.39, 35.12], [1.03, 6.22, 35.12], [-2.07, 10.36, 33.57], [2.07, 8.29, 33.57], [1.05, 6.22, 32.06], [-4.12, 11.4, 31.98], [-3.11, 8.28, 32.02], [-0.03, 9.31, 31.98], [-7.24, 5.2, 30.45], [-5.16, 9.35, 30.48], [-0.07, 9.48, 28.77], [-1.02, 1.92, 29.01], [-4.09, 11.23, 28.75], [1.01, 6.37, 29.01], [2.06, 8.28, 27.62], [-1.04, 7.25, 48.55], [-6.16, 7.35, 47.52], [-3.1, 8.29, 47.6], [-2.11, 5.1, 47.53], [-5.18, 4.16, 47.6], [-0.0, 4.15, 45.99], [-4.14, 6.22, 45.99], [1.02, 6.22, 44.46], [-2.08, 5.17, 44.45], [-3.1, 8.28, 44.46], [-6.21, 7.26, 44.45], [-1.04, 7.25, 42.91], [-3.11, 3.11, 42.91], [-6.21, 7.25, 41.35], [-3.11, 8.29, 41.35], [-2.07, 5.18, 41.35], [1.03, 6.22, 41.35], [-0.0, 4.15, 39.8], [-4.14, 6.22, 39.8], [-5.18, 4.15, 38.24], [-2.07, 5.18, 38.24], [-3.11, 8.29, 38.24], [-6.21, 7.25, 38.24], [-1.04, 7.25, 36.68], [-3.11, 3.11, 36.68], [-6.21, 7.25, 35.12], [-3.11, 8.29, 35.12], [-2.07, 5.18, 35.12], [-5.18, 4.15, 35.12], [-0.0, 4.15, 33.57], [-4.14, 6.22, 33.57], [-5.18, 4.15, 32.02], [-2.06, 5.18, 31.99], [-1.06, 2.07, 32.05], [-6.23, 7.25, 31.99], [-1.05, 7.24, 30.47], [-3.13, 3.08, 30.48], [-6.26, 7.53, 28.82], [-2.98, 8.13, 28.9], [-2.04, 4.89, 28.82], [-5.31, 4.3, 28.9], [-4.15, 6.21, 27.66]], "largest_force_eV_per_A": 0.05}, "notes_on_the_results": {"warnings": ["In the slab of TbNiSb, the elements' potentials have shifted from the bulk's by amounts that differ by 0.45 eV, and their mean places its edges.", "TbNiSb's bare levels, and so the dipole, are those of its partly filled plane, and may be far from a real surface's. So may the line-up, where the crystals hardly bond."]}, "run_times": ["structure search with the learned potential PET-MAD and D3 (209 atoms): 501 s on 16 vCPUs (AMD EPYC).", "r²SCAN+rVV10 potentials and edges of a bulk crystal in our DFT code, 2 runs (3 to 5 atoms): 4 to 6 s each on 16 vCPUs (AMD EPYC).", "HSE06 band edges of a bulk crystal in our DFT code (5 atoms): 7 s on 16 vCPUs (AMD EPYC).", "HSE06 band edges of a bulk crystal in our DFT code (3 atoms): 18 s on 16 vCPUs (AMD EPYC).", "r²SCAN+rVV10 relaxation of a slab in our DFT code, 3 runs (84 to 209 atoms): 135 to 829 s each on 16 vCPUs (AMD EPYC, Intel Xeon).", "r²SCAN+rVV10 single point of a slab in our DFT code, 3 runs (84 to 209 atoms): 31 to 353 s each on 16 vCPUs (AMD EPYC)."]}